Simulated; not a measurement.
{"formula": "Ca2OTe", "space_group": "P4/nmm", "property": "elastic stiffness", "method": {"name": "r²SCAN, from the stresses under strains of about 1% with the atoms relaxed, at 0 K", "program": "dft", "known_error": "In our tests of r²SCAN on semiconductors and insulators without moments, the bulk modulus was typically 6% from the measured one (167 crystals), and the shear modulus 4%, mostly too high (57)."}, "notes": ["The constants are the independent ones, in Voigt's notation, with x along a and y in the plane of a and b.", "The first three moduli are a polycrystal's, as Hill's means of Reuss's and Voigt's bounds, and they give the sound speeds and the Debye temperature. The hydrostatic bulk modulus is a single crystal's, in the limit of zero pressure. The minimum conductivity is Cahill's estimate of what vibrations alone would carry in the same solid fully disordered, at high temperature, and isn't the crystal's.", "An elastically stable crystal can still have unstable vibrations.", "The values leave out spin–orbit coupling.", "The remaining notes are on the crystal's structure and ground state.", "The gap in r²SCAN is typically 20 to 30% too narrow, by our tests.", "With spin–orbit coupling a gap in r²SCAN is usually too narrow, so it needn't be nearer the real one than the gap without."], "caution": "Some of these results are doubtful; see the notes after them.", "structure": {"origin_choice": 2, "cell": {"a": 4.505, "c": 9.035}, "sites": [["Ca", "2a", 0.75, 0.25, 0], ["Ca", "2c", 0.25, 0.25, 0.3246], ["O", "2c", 0.25, 0.25, 0.0776], ["Te", "2c", 0.25, 0.25, 0.6859]], "relaxed_in": "r²SCAN", "starting_structure": "a guess, made by putting other elements into another crystal's structure, and relaxing or resizing it with learned potentials"}, "values": {"bulk_modulus_GPa": 56.6, "shear_modulus_GPa": 20.1, "young_modulus_GPa": 53.9, "poisson_ratio": 0.34, "elastically_stable": true, "elastic_constants_GPa": {"C11": 86.6, "C12": 82.2, "C13": 19.4, "C33": 102, "C44": 21.4, "C66": 63.9}, "density_g_per_cm3": 4.05, "hydrostatic_bulk_modulus_GPa": 55.8, "bulk_modulus_bounds_GPa": [55.8, 57.5], "shear_modulus_bounds_GPa": [8.5, 31.6], "universal_anisotropy_index": 14, "bulk_over_shear_modulus": 2.82, "young_moduli_along_x_y_z_GPa": [8.6, 8.6, 97.5], "linear_compressibilities_along_x_y_z_per_TPa": [5.02, 5.02, 7.9], "longitudinal_sound_speed_km_per_s": 4.54, "transverse_sound_speed_km_per_s": 2.23, "mean_sound_speed_km_per_s": 2.5, "debye_temperature_K": 262, "minimum_lattice_thermal_conductivity_W_per_m_K": 0.62}, "ground_state": {"method": "r²SCAN", "program": "dft", "energy_above_hull_meV_per_atom": 26, "magnetic_order": "none"}, "notes_on_the_results": {"notes": ["The crystal is so anisotropic that its polycrystal's shear modulus, and what follows from that, is only a rough guide."]}, "run_times": {"this_property": ["r²SCAN relaxation in a fixed cell for the elastic constants, 2 runs (8 atoms, 100 k-points, 4 steps): 9 s each on 16 vCPUs (AMD EPYC).", "r²SCAN relaxation in a fixed cell for the elastic constants, 3 runs (8 atoms, 100 k-points): from 13 s (2 steps) to 21 s (4 steps) on 4 vCPUs (AMD EPYC), summing to 52 s.", "Together these used 8.3 vCPU-minutes."]}}